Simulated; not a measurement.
{"series": "On bare α-Al₂O₃(0001), one Al atom takes 3 Cl and then one CO after another", "what_changes": "their number", "about": "These values are gathered from the members' own records, and the series may have further members that aren't given here. A pair of members is compared in the methods that have both. The methods disagree on it if two put it in opposite orders, each by more than any stated margin, and it's otherwise too close to tell if one is within that margin. Signs are counted likewise. A percentage is null where the mean size is within the margin. Agreement between methods doesn't show that they're right.", "quantities": [{"quantity": "the energy to take up the last ligand, in eV", "methods_and_checks": ["A model of a step in thermal atomic layer etching. Materials and reagents are varied systematically, so this pair needn't be a known or workable etch. Each value is the energy of its equation's right side less the left, so a large positive one is a very unfavourable step. What isn't in square brackets is a gas. Each gas is the one written molecule, though some would condense or form dimers, as those of Al and Ga do strongly. Plane-wave PAW DFT, with no zero-point terms. Learned potentials proposed the structures, r²SCAN+rVV10 converged them, and any other method is a single point on those. RPBE has no dispersion term, so can put a state that dispersion binds, as it does a large adsorbed molecule, far too high. This sort of step hasn't been checked against measurements on surfaces. With two or more ligands on the atom, one search alone can miss a far lower form. "], "members": [{"member": "1", "note": "[Al with 3 Cl, 3 H] + CO → [Al with 3 Cl and 1 CO, 3 H]. With 3 Cl, the Al atom has moved 5.6 Å from its site. With 3 Cl and 1 CO, 1 of the surface's own O has changed site. That state's energy includes this, on which the methods can differ much. With 3 Cl and 1 CO, the Al atom has moved 5.1 Å from its site, and is already partly removed. In r²SCAN+rVV10 the last CO's uptake costs energy. Only forms that hold it on this Al atom were counted, so that state may be a forced one, whose energy includes the cost of opening the site, or a lower form was missed. The bonds that tie the atom to the surface fall from 3 to 2. By a learned potential, the surface with 3 Cl and 1 CO on its Al atom and 3 H on its O atoms is metastable by about 2.5 eV.", "r²SCAN+rVV10": 2.21, "HSE06-D3(BJ)": 2.34, "rev-vdW-DF2": 2.0, "RPBE": 1.87, "ωB97M-V": 2.37}, {"member": "2", "note": "[Al with 3 Cl and 1 CO, 3 H] + CO → [Al with 3 Cl and 2 CO, 3 H]. With 3 Cl and 1 CO, 1 of the surface's own O has changed site. That state's energy includes this, on which the methods can differ much. With 3 Cl and 1 CO, the Al atom has moved 5.1 Å from its site, and is already partly removed. In r²SCAN+rVV10 the first CO's uptake costs 2.21 eV. So the state with one may be a forced one, or have a lower form, which makes the second's uptake look stronger. With 3 Cl and 2 CO, the Al atom has moved 5.1 Å from its site, and is already partly removed. By a learned potential, the surface with 3 Cl and 2 CO on its Al atom and 3 H on its O atoms is metastable by about 2.8 eV. Its own record lists a doubt.", "r²SCAN+rVV10": -0.23, "HSE06-D3(BJ)": -0.23, "rev-vdW-DF2": -0.05, "RPBE": 0.65, "ωB97M-V": -0.17}], "agreement": {"margin": 0.03, "all methods but RPBE": {"on_each_member's_sign": {"agree": 2, "disagree": 0}, "on_each_pair's_order": {"agree": 1, "disagree": 0}}, "all methods": {"on_each_member's_sign": {"agree": 1, "disagree": 1}, "on_each_pair's_order": {"agree": 1, "disagree": 0}}, "HSE06-D3(BJ) against r²SCAN+rVV10": {"on_each_member's_sign": {"agree": 2, "disagree": 0}, "on_each_pair's_order": {"agree": 1, "disagree": 0}, "mean_difference": 0.065, "mean_absolute_difference_as_percent_of_the_mean_size": 5.3, "mean_absolute_difference_in_changes_between_members_as_percent_of_their_mean_size": 5.3}, "rev-vdW-DF2 against r²SCAN+rVV10": {"on_each_member's_sign": {"agree": 2, "disagree": 0}, "on_each_pair's_order": {"agree": 1, "disagree": 0}, "mean_difference": -0.015, "mean_absolute_difference_as_percent_of_the_mean_size": 16.0, "mean_absolute_difference_in_changes_between_members_as_percent_of_their_mean_size": 16.0}, "ωB97M-V against r²SCAN+rVV10": {"on_each_member's_sign": {"agree": 2, "disagree": 0}, "on_each_pair's_order": {"agree": 1, "disagree": 0}, "mean_difference": 0.11, "mean_absolute_difference_as_percent_of_the_mean_size": 9.0, "mean_absolute_difference_in_changes_between_members_as_percent_of_their_mean_size": 4.1}, "RPBE against r²SCAN+rVV10": {"on_each_member's_sign": {"agree": 1, "disagree": 1}, "on_each_pair's_order": {"agree": 1, "disagree": 0}, "mean_difference": 0.27, "mean_absolute_difference_as_percent_of_the_mean_size": 50.0, "mean_absolute_difference_in_changes_between_members_as_percent_of_their_mean_size": 50.0}}}, {"quantity": "the energy for the atom to leave with its ligands, in eV", "methods_and_checks": ["A model of a step in thermal atomic layer etching. Materials and reagents are varied systematically, so this pair needn't be a known or workable etch. Each value is the energy of its equation's right side less the left, so a large positive one is a very unfavourable step. What isn't in square brackets is a gas. Each gas is the one written molecule, though some would condense or form dimers, as those of Al and Ga do strongly. Plane-wave PAW DFT, with no zero-point terms. Learned potentials proposed the structures, r²SCAN+rVV10 converged them, and any other method is a single point on those. RPBE has no dispersion term, so can put a state that dispersion binds, as it does a large adsorbed molecule, far too high. This sort of step hasn't been checked against measurements on surfaces. With two or more ligands on the atom, one search alone can miss a far lower form. "], "members": [{"member": "1", "note": "[Al with 3 Cl and 1 CO, 3 H] → [vacancy, 3 H] + AlCl₃(CO). With 3 Cl and 1 CO, 1 of the surface's own O has changed site. That state's energy includes this, on which the methods can differ much. With 3 Cl and 1 CO, the Al atom has moved 5.1 Å from its site, and is already partly removed. In r²SCAN+rVV10 the last CO's uptake costs energy. Only forms that hold it on this Al atom were counted, so that state may be a forced one, whose energy includes the cost of opening the site, or a lower form was missed. The bonds that tie the atom to the surface fall from 3 to 2. By a learned potential, the surface with 3 Cl and 1 CO on its Al atom and 3 H on its O atoms is metastable by about 2.5 eV.", "r²SCAN+rVV10": 2.82, "HSE06-D3(BJ)": 2.91, "rev-vdW-DF2": 2.7, "RPBE": 1.82, "ωB97M-V": 2.78}, {"member": "2", "note": "[Al with 3 Cl and 2 CO, 3 H] → [vacancy, 3 H] + AlCl₃(CO)₂. With 3 Cl and 2 CO, the Al atom has moved 5.1 Å from its site, and is already partly removed. By a learned potential, the surface with 3 Cl and 2 CO on its Al atom and 3 H on its O atoms is metastable by about 2.8 eV. Its own record lists a doubt.", "r²SCAN+rVV10": 2.7, "HSE06-D3(BJ)": 2.81, "rev-vdW-DF2": 2.45, "RPBE": 1.06, "ωB97M-V": 2.72}], "agreement": {"margin": 0.03, "all methods but RPBE": {"on_each_member's_sign": {"agree": 2, "disagree": 0}, "on_each_pair's_order": {"agree": 1, "disagree": 0}}, "all methods": {"on_each_member's_sign": {"agree": 2, "disagree": 0}, "on_each_pair's_order": {"agree": 1, "disagree": 0}}, "HSE06-D3(BJ) against r²SCAN+rVV10": {"on_each_member's_sign": {"agree": 2, "disagree": 0}, "on_each_pair's_order": {"agree": 1, "disagree": 0}, "mean_difference": 0.1, "mean_absolute_difference_as_percent_of_the_mean_size": 3.6, "mean_absolute_difference_in_changes_between_members_as_percent_of_their_mean_size": 16.7}, "rev-vdW-DF2 against r²SCAN+rVV10": {"on_each_member's_sign": {"agree": 2, "disagree": 0}, "on_each_pair's_order": {"agree": 1, "disagree": 0}, "mean_difference": -0.185, "mean_absolute_difference_as_percent_of_the_mean_size": 6.7, "mean_absolute_difference_in_changes_between_members_as_percent_of_their_mean_size": 108.3}, "ωB97M-V against r²SCAN+rVV10": {"on_each_member's_sign": {"agree": 2, "disagree": 0}, "on_each_pair's_order": {"agree": 1, "disagree": 0}, "mean_difference": -0.01, "mean_absolute_difference_as_percent_of_the_mean_size": 1.1, "mean_absolute_difference_in_changes_between_members_as_percent_of_their_mean_size": 50.0}, "RPBE against r²SCAN+rVV10": {"on_each_member's_sign": {"agree": 2, "disagree": 0}, "on_each_pair's_order": {"agree": 1, "disagree": 0}, "mean_difference": -1.32, "mean_absolute_difference_as_percent_of_the_mean_size": 47.8, "mean_absolute_difference_in_changes_between_members_as_percent_of_their_mean_size": 533.3}}}, {"quantity": "the energy of the whole removal from this site, in eV", "methods_and_checks": ["A model of a step in thermal atomic layer etching. Materials and reagents are varied systematically, so this pair needn't be a known or workable etch. Each value is the energy of its equation's right side less the left, so a large positive one is a very unfavourable step. What isn't in square brackets is a gas. Each gas is the one written molecule, though some would condense or form dimers, as those of Al and Ga do strongly. Plane-wave PAW DFT, with no zero-point terms. Learned potentials proposed the structures, r²SCAN+rVV10 converged them, and any other method is a single point on those. RPBE has no dispersion term, so can put a state that dispersion binds, as it does a large adsorbed molecule, far too high. This sort of step hasn't been checked against measurements on surfaces. With two or more ligands on the atom, one search alone can miss a far lower form. "], "members": [{"member": "1", "note": "[surface] + 3 HCl + CO → [vacancy, 3 H] + AlCl₃(CO).", "r²SCAN+rVV10": -2.0, "HSE06-D3(BJ)": -1.79, "rev-vdW-DF2": -1.75, "RPBE": -1.64, "ωB97M-V": -1.71}, {"member": "2", "note": "[surface] + 3 HCl + 2 CO → [vacancy, 3 H] + AlCl₃(CO)₂. Its own record lists a doubt.", "r²SCAN+rVV10": -2.35, "HSE06-D3(BJ)": -2.11, "rev-vdW-DF2": -2.05, "RPBE": -1.75, "ωB97M-V": -1.93}], "agreement": {"margin": 0.03, "all methods but RPBE": {"on_each_member's_sign": {"agree": 2, "disagree": 0}, "on_each_pair's_order": {"agree": 1, "disagree": 0}}, "all methods": {"on_each_member's_sign": {"agree": 2, "disagree": 0}, "on_each_pair's_order": {"agree": 1, "disagree": 0}}, "HSE06-D3(BJ) against r²SCAN+rVV10": {"on_each_member's_sign": {"agree": 2, "disagree": 0}, "on_each_pair's_order": {"agree": 1, "disagree": 0}, "mean_difference": 0.225, "mean_absolute_difference_as_percent_of_the_mean_size": 10.3, "mean_absolute_difference_in_changes_between_members_as_percent_of_their_mean_size": 8.6}, "rev-vdW-DF2 against r²SCAN+rVV10": {"on_each_member's_sign": {"agree": 2, "disagree": 0}, "on_each_pair's_order": {"agree": 1, "disagree": 0}, "mean_difference": 0.275, "mean_absolute_difference_as_percent_of_the_mean_size": 12.6, "mean_absolute_difference_in_changes_between_members_as_percent_of_their_mean_size": 14.3}, "ωB97M-V against r²SCAN+rVV10": {"on_each_member's_sign": {"agree": 2, "disagree": 0}, "on_each_pair's_order": {"agree": 1, "disagree": 0}, "mean_difference": 0.355, "mean_absolute_difference_as_percent_of_the_mean_size": 16.3, "mean_absolute_difference_in_changes_between_members_as_percent_of_their_mean_size": 37.1}, "RPBE against r²SCAN+rVV10": {"on_each_member's_sign": {"agree": 2, "disagree": 0}, "on_each_pair's_order": {"agree": 1, "disagree": 0}, "mean_difference": 0.48, "mean_absolute_difference_as_percent_of_the_mean_size": 22.1, "mean_absolute_difference_in_changes_between_members_as_percent_of_their_mean_size": 68.6}}}, {"quantity": "the energy of the whole removal from the bulk crystal, in eV", "methods_and_checks": ["A model of a step in thermal atomic layer etching. Materials and reagents are varied systematically, so this pair needn't be a known or workable etch. Each value is the energy of its equation's right side less the left, so a large positive one is a very unfavourable step. What isn't in square brackets is a gas. Each gas is the one written molecule, though some would condense or form dimers, as those of Al and Ga do strongly. Plane-wave PAW DFT, with no zero-point terms. Learned potentials proposed the structures, r²SCAN+rVV10 converged them, and any other method is a single point on those. RPBE has no dispersion term, so can put a state that dispersion binds, as it does a large adsorbed molecule, far too high. This sort of step hasn't been checked against measurements on surfaces. With two or more ligands on the atom, one search alone can miss a far lower form. "], "members": [{"member": "1", "note": "[Al's share of the crystal] + 3 HCl + CO → AlCl₃(CO) + 1.5 H₂O.", "r²SCAN+rVV10": 0.92, "HSE06-D3(BJ)": 0.98, "rev-vdW-DF2": 0.81, "RPBE": 0.06, "ωB97M-V": 1.13}, {"member": "2", "note": "[Al's share of the crystal] + 3 HCl + 2 CO → AlCl₃(CO)₂ + 1.5 H₂O. Its own record lists a doubt.", "r²SCAN+rVV10": 0.57, "HSE06-D3(BJ)": 0.65, "rev-vdW-DF2": 0.51, "RPBE": -0.04, "ωB97M-V": 0.9}], "agreement": {"margin": 0.03, "all methods but RPBE": {"on_each_member's_sign": {"agree": 2, "disagree": 0}, "on_each_pair's_order": {"agree": 1, "disagree": 0}}, "all methods": {"on_each_member's_sign": {"agree": 1, "disagree": 1}, "on_each_pair's_order": {"agree": 1, "disagree": 0}}, "HSE06-D3(BJ) against r²SCAN+rVV10": {"on_each_member's_sign": {"agree": 2, "disagree": 0}, "on_each_pair's_order": {"agree": 1, "disagree": 0}, "mean_difference": 0.07, "mean_absolute_difference_as_percent_of_the_mean_size": 9.4, "mean_absolute_difference_in_changes_between_members_as_percent_of_their_mean_size": 5.7}, "rev-vdW-DF2 against r²SCAN+rVV10": {"on_each_member's_sign": {"agree": 2, "disagree": 0}, "on_each_pair's_order": {"agree": 1, "disagree": 0}, "mean_difference": -0.085, "mean_absolute_difference_as_percent_of_the_mean_size": 11.4, "mean_absolute_difference_in_changes_between_members_as_percent_of_their_mean_size": 14.3}, "ωB97M-V against r²SCAN+rVV10": {"on_each_member's_sign": {"agree": 2, "disagree": 0}, "on_each_pair's_order": {"agree": 1, "disagree": 0}, "mean_difference": 0.27, "mean_absolute_difference_as_percent_of_the_mean_size": 36.2, "mean_absolute_difference_in_changes_between_members_as_percent_of_their_mean_size": 34.3}, "RPBE against r²SCAN+rVV10": {"on_each_member's_sign": {"agree": 1, "disagree": 1}, "on_each_pair's_order": {"agree": 1, "disagree": 0}, "mean_difference": -0.735, "mean_absolute_difference_as_percent_of_the_mean_size": 98.7, "mean_absolute_difference_in_changes_between_members_as_percent_of_their_mean_size": 71.4}}}]}